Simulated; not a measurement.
{"material": "P4₂/mmc PtS(110) on I4/mcm SrS₂(100)", "family": "junctions of semiconductors and insulators", "design": {"substrate": "SrS2", "film": "PtS", "fit": 1}, "method": "One abrupt interface between two stoichiometric slabs in vacuum, at 0 K, with the film strained to the substrate. Indices are on the axes of each space group's standard setting. Each crystal was relaxed beforehand in r²SCAN+rVV10 in VASP. The learned potential PET-MAD ranked its faces and endings, and with D3 chose the arrangement, and but for magnetic metals and some other magnets set the film's thinning and inner displacements and each slab's far face, which DFT holds as they are. r²SCAN+rVV10 in our DFT code (PAW, 480 eV, dipole correction) relaxed up to 6 Å on each side of the interface, and the same atoms of each slab alone, for up to three pairs of endings. The values are those of the pair with the highest work of separation less the cost of its two cuts, which is the potential's less what the bare slabs gain in DFT. Band edges are those of the unstrained bulk crystals in HSE06, plus any spin–orbit shift from r²SCAN in VASP, lined up by the atoms' potentials in each slab's middle, and followed to the interface along any field there.", "check_against_measurements": {"summary": "The valence offsets were compared with published measurements on 103 pairs, whatever face was measured, and the conduction offsets on 40, many of them derived from measured gaps. They were 0.91 and 0.93 eV off (root mean square). Half of the valence offsets were within 0.38 eV, but 19 missed by over 1 eV, and the worst by 3.9 eV. Sorted afterwards, those with a face that is said to be made neutral by a partly filled plane, or with a warning of a field, did no better than predicting no change, and those with a gap of over 6 eV were about 1.2 eV off. The work and the dipole are unchecked. About a fifth of the library was added after this comparison: most of its magnets, ordered alloys and semimetals, every crystal of over 24 atoms, and those with Pr, Nd or a noble gas.", "properties": {"valence offset": {"bar": "missed, with a mean error in a change of 0.92 eV, against a bar of 0.35 and 1.76 for predicting no change", "least_change_taken_as_resolved": "0.95 eV"}, "conduction offset": {"bar": "missed, with a mean error in a change of 0.70 eV, against a bar of 0.35 and 1.42 for predicting no change", "least_change_taken_as_resolved": "0.95 eV"}}}, "known_limit": "Our DFT code often warns that a k-mesh, which is shifted off Γ, lacks the crystal's symmetry. For 107 bulk crystals with that warning, the HSE06 gaps were within 0.1 eV of VASP's. Its effect on the slabs is untested.", "warnings": ["Nothing tests how far the two crystals would react in time, or whether this interface could be grown. Other faces, endings or oxygen contents can give very different values."], "caution": "Some of these results are doubtful; see the notes after them.", "substrate": {"formula": "SrS2", "space_group": "I4/mcm", "lattice_lengths_A": [6.103, 6.103, 7.635], "face": "(100)", "cells_in_the_ending": 1, "outer_planes_before_relaxing": "S₂, Sr₂ at 0.7 Å, S₂ at 1.5 Å", "on_the_relaxed_bare_face": "each element's outermost atom lies at a depth of 0.0 Å for S and 0.9 Å for Sr", "hse06_gap_eV": 2.38, "r2scan_rvv10_gap_without_spin_orbit_coupling_eV": 1.68, "spin_orbit_coupling_included": true, "bare_ionisation_energy_eV": 4.91, "bare_electron_affinity_eV": 2.53}, "film": {"formula": "PtS", "space_group": "P4_2/mmc", "lattice_lengths_A": [3.476, 3.476, 6.121], "face": "(110)", "cells_in_the_ending": 1, "outer_planes_before_relaxing": "Pt, S₂ at 1.2 Å, Pt₂ at 2.5 Å (the cut goes through a plane of Pt₂, and leaves it partly filled, with Pt)", "on_the_relaxed_bare_face": "each element's outermost atom lies at a depth of 0.0 Å for S and 0.1 Å for Pt", "note": "The lattice lengths are the unstrained crystal's, and the bare levels the strained film's.", "hse06_gap_eV": 1.57, "r2scan_rvv10_gap_without_spin_orbit_coupling_eV": 0.8, "spin_orbit_coupling_included": true, "bare_ionisation_energy_eV": 6.3, "bare_electron_affinity_eV": 4.73}, "fit": "3 cells of PtS(110) on 2 of SrS₂(100), with [001] along [010], in 93.2 Å² and 180 atoms; the film is strained by +3.5% and −0.3% in the plane and −2.5% along its normal", "values": {"valence_offset_eV": -0.24, "conduction_offset_eV": -1.05, "work_of_separation_J_per_m2": 0.95, "shortest_distance_across_A": 2.26, "interface_dipole_eV": 1.15, "alignment": "staggered (type II), with the lower conduction edge in PtS and the higher valence edge in SrS₂"}, "standard_errors": {}, "definitions": {"valence_offset_eV": "The film's valence edge less the substrate's.", "conduction_offset_eV": "The film's conduction edge less the substrate's.", "work_of_separation_J_per_m2": "The energy to part the interface into two relaxed slabs, with the film still strained.", "shortest_distance_across_A": "The shortest distance between an atom of the substrate and one of the film.", "interface_dipole_eV": "How far joining raises the film's levels against the substrate's, from where a common vacuum level puts them."}, "search": ["the learned potential PET-MAD, with D3's dispersion, relaxed 32 placings, and has a work of separation of 1.04 J/m² for this one", "SrS₂ ends, before relaxing and in one cell of its face, in S₂, Sr₂ at 0.7 Å, S₂ at 1.5 Å", "PtS ends, before relaxing and in one cell of its face, in Pt, S₂ at 1.2 Å, Pt₂ at 2.5 Å (the cut goes through a plane of Pt₂, and leaves it partly filled, with Pt)"], "other_endings": [], "bonding": "shortest distance across 2.26 Å (Pt–S, the film's atom first); contacts within 1.17 times their covalent radii and 0.7 Å of both atoms' shortest: Pt–S 4.3 per nm² at 2.26–2.33 Å, S–Sr 6.4 per nm² at 3.03–3.42 Å", "structure": {"cell_A": [[6.103, 0.0, 0.0], [0.0, 15.271, 0.0], [0.0, 0.0, 51.2]], "symbols": "S S Sr Sr S S S S Sr Sr S S S S Sr Sr S S S S Sr Sr S S S S Sr Sr S S S S Sr Sr S S S S Sr Sr S S S S Sr Sr S S S S Sr Sr S S S S Sr Sr S S S S Sr Sr S S S S Sr Sr S S Pt S S Pt Pt S S Pt Pt S S Pt Pt S S Pt Pt S S Pt Pt S S Pt Pt S S Pt Pt S S Pt Pt S S Pt Pt S S Pt Pt S S Pt Pt S S Pt Pt S S Pt Pt S S Pt Pt S S Pt Pt S S Pt Pt S S Pt Pt S S Pt Pt S S Pt Pt S S Pt Pt S S Pt Pt S S Pt Pt S S Pt Pt S S Pt Pt S S Pt Pt S S Pt Pt S S Pt", "substrate_atoms": 72, "positions_from_the_learned_potential_A": [[0.89, 0.0, 6.55], [5.22, 3.82, 6.55], [3.06, 5.73, 7.44], [3.05, 1.91, 7.45], [5.44, 7.64, 7.98], [0.67, 3.82, 7.98], [3.75, 3.82, 9.67], [2.35, 0.0, 9.67], [0.0, 1.91, 10.36], [0.0, 5.73, 10.36], [2.28, 3.82, 11.17], [3.83, 7.64, 11.17], [0.74, 0.0, 12.7], [5.36, 3.82, 12.7], [3.05, 5.73, 13.44], [3.05, 1.91, 13.44], [5.36, 7.64, 14.19], [0.74, 3.82, 14.19], [3.79, 3.82, 15.75], [2.31, 0.0, 15.75], [0.0, 1.91, 16.5], [0.0, 5.73, 16.5], [2.31, 3.82, 17.24], [3.79, 7.64, 17.24], [0.74, 0.01, 18.79], [5.34, 3.82, 18.81], [3.02, 5.74, 19.54], [3.04, 1.89, 19.57], [5.33, 7.64, 20.34], [0.67, 3.86, 20.37], [3.82, 3.85, 21.87], [2.15, 15.13, 21.92], [6.08, 1.88, 22.59], [6.01, 5.82, 22.75], [2.2, 3.73, 23.22], [3.61, 8.04, 23.11], [0.89, 7.64, 6.55], [5.22, 11.45, 6.55], [3.06, 13.36, 7.44], [3.05, 9.55, 7.45], [5.44, 0.0, 7.98], [0.67, 11.46, 7.98], [3.75, 11.45, 9.67], [2.35, 7.64, 9.67], [0.0, 9.54, 10.36], [0.0, 13.36, 10.36], [2.28, 11.45, 11.17], [3.83, 0.0, 11.17], [0.74, 7.64, 12.7], [5.36, 11.45, 12.7], [3.05, 13.36, 13.44], [3.05, 9.54, 13.44], [5.36, 15.27, 14.19], [0.74, 11.45, 14.19], [3.79, 11.45, 15.75], [2.31, 7.64, 15.75], [0.0, 9.54, 16.5], [0.0, 13.36, 16.5], [2.31, 11.45, 17.24], [3.79, 15.27, 17.24], [0.68, 7.61, 18.79], [5.44, 11.48, 18.73], [3.08, 13.36, 19.52], [3.07, 9.56, 19.5], [5.42, 15.23, 20.36], [0.76, 11.44, 20.3], [4.15, 11.45, 21.6], [2.11, 7.73, 21.7], [0.03, 9.56, 22.7], [0.12, 13.22, 23.06], [2.51, 11.35, 22.84], [3.92, 15.08, 23.04], [0.34, 15.24, 44.65], [1.68, 11.92, 44.63], [4.75, 11.6, 44.64], [0.04, 12.98, 43.32], [3.12, 0.39, 43.39], [1.55, 14.36, 42.14], [4.56, 14.28, 42.15], [6.08, 0.32, 40.97], [3.03, 13.04, 40.94], [1.5, 11.76, 39.77], [4.55, 11.76, 39.77], [6.08, 13.03, 38.57], [3.03, 0.31, 38.57], [1.5, 14.31, 37.37], [4.55, 14.31, 37.37], [6.08, 0.31, 36.18], [3.03, 13.04, 36.17], [1.5, 11.76, 34.98], [4.55, 11.76, 34.98], [6.08, 13.03, 33.78], [3.03, 0.31, 33.78], [1.5, 14.31, 32.58], [4.55, 14.31, 32.58], [6.08, 0.31, 31.38], [3.03, 13.04, 31.38], [1.5, 11.76, 30.18], [4.55, 11.76, 30.18], [6.09, 13.02, 28.98], [3.04, 0.3, 28.99], [1.56, 14.2, 27.81], [4.59, 14.38, 27.77], [0.19, 0.33, 26.6], [3.13, 12.93, 26.59], [1.66, 11.53, 25.49], [4.76, 11.84, 25.33], [3.84, 15.2, 25.33], [0.34, 5.06, 44.65], [1.68, 1.74, 44.63], [4.75, 1.42, 44.64], [0.04, 2.8, 43.32], [3.12, 5.48, 43.39], [1.55, 4.17, 42.14], [4.56, 4.1, 42.15], [6.08, 5.41, 40.97], [3.03, 2.86, 40.94], [1.5, 1.58, 39.77], [4.55, 1.58, 39.77], [6.08, 2.85, 38.57], [3.03, 5.4, 38.57], [1.5, 4.12, 37.37], [4.55, 4.13, 37.37], [6.08, 5.4, 36.18], [3.03, 2.86, 36.17], [1.5, 1.58, 34.98], [4.55, 1.58, 34.98], [6.08, 2.85, 33.78], [3.03, 5.4, 33.78], [1.5, 4.12, 32.58], [4.55, 4.13, 32.58], [6.08, 5.4, 31.38], [3.03, 2.86, 31.38], [1.5, 1.58, 30.18], [4.55, 1.58, 30.18], [0.0, 2.84, 29.0], [3.05, 5.39, 29.0], [1.58, 4.05, 27.8], [4.64, 4.2, 27.84], [0.11, 5.46, 26.66], [3.2, 2.87, 26.58], [1.88, 1.28, 25.42], [4.99, 1.93, 25.44], [3.19, 5.06, 24.82], [0.34, 10.15, 44.65], [1.68, 6.83, 44.63], [4.75, 6.51, 44.64], [0.04, 7.89, 43.32], [3.12, 10.57, 43.39], [1.55, 9.26, 42.14], [4.56, 9.19, 42.15], [6.08, 10.5, 40.97], [3.03, 7.95, 40.94], [1.5, 6.67, 39.77], [4.55, 6.67, 39.77], [6.08, 7.94, 38.57], [3.03, 10.49, 38.57], [1.5, 9.22, 37.37], [4.55, 9.22, 37.37], [6.08, 10.49, 36.18], [3.03, 7.95, 36.17], [1.5, 6.67, 34.98], [4.55, 6.67, 34.98], [6.08, 7.94, 33.78], [3.03, 10.49, 33.78], [1.5, 9.22, 32.58], [4.55, 9.22, 32.58], [6.08, 10.49, 31.38], [3.03, 7.95, 31.38], [1.5, 6.67, 30.18], [4.55, 6.67, 30.18], [6.07, 7.93, 28.98], [3.02, 10.51, 28.98], [1.49, 9.21, 27.81], [4.55, 9.25, 27.8], [0.01, 10.54, 26.65], [3.03, 8.01, 26.55], [1.59, 6.62, 25.31], [4.66, 6.67, 25.52], [2.81, 9.78, 24.46]], "relaxed_positions_A": [[0.89, 0.0, 6.55], [5.22, 3.82, 6.55], [3.06, 5.73, 7.44], [3.05, 1.91, 7.45], [5.44, 7.64, 7.98], [0.67, 3.82, 7.98], [3.75, 3.82, 9.67], [2.35, 0.0, 9.67], [0.0, 1.91, 10.36], [0.0, 5.73, 10.36], [2.28, 3.82, 11.17], [3.83, 7.64, 11.17], [0.74, 0.0, 12.7], [5.36, 3.82, 12.7], [3.05, 5.73, 13.44], [3.05, 1.91, 13.44], [5.36, 7.64, 14.19], [0.74, 3.82, 14.19], [3.79, 3.82, 15.75], [2.31, 0.0, 15.75], [0.0, 1.91, 16.5], [0.0, 5.73, 16.5], [2.31, 3.82, 17.24], [3.79, 7.64, 17.24], [0.75, 0.03, 18.76], [5.35, 3.81, 18.82], [3.04, 5.73, 19.53], [3.03, 1.89, 19.57], [5.34, 7.63, 20.32], [0.67, 3.86, 20.38], [3.81, 3.88, 21.92], [2.1, 15.17, 21.92], [6.05, 1.88, 22.63], [6.05, 5.85, 22.75], [2.17, 3.72, 23.24], [3.63, 8.09, 23.16], [0.89, 7.64, 6.55], [5.22, 11.45, 6.55], [3.06, 13.36, 7.44], [3.05, 9.55, 7.45], [5.44, 0.0, 7.98], [0.67, 11.46, 7.98], [3.75, 11.45, 9.67], [2.35, 7.64, 9.67], [0.0, 9.54, 10.36], [0.0, 13.36, 10.36], [2.28, 11.45, 11.17], [3.83, 0.0, 11.17], [0.74, 7.64, 12.7], [5.36, 11.45, 12.7], [3.05, 13.36, 13.44], [3.05, 9.54, 13.44], [5.36, 15.27, 14.19], [0.74, 11.45, 14.19], [3.79, 11.45, 15.75], [2.31, 7.64, 15.75], [0.0, 9.54, 16.5], [0.0, 13.36, 16.5], [2.31, 11.45, 17.24], [3.79, 15.27, 17.24], [0.7, 7.6, 18.79], [5.43, 11.48, 18.73], [3.07, 13.37, 19.54], [3.08, 9.57, 19.51], [5.43, 15.27, 20.34], [0.77, 11.44, 20.29], [4.14, 11.48, 21.66], [2.18, 7.71, 21.71], [0.07, 9.57, 22.57], [0.08, 13.25, 23.18], [2.49, 11.37, 22.89], [3.91, 15.04, 22.97], [0.33, 15.2, 44.71], [1.67, 11.88, 44.69], [4.74, 11.56, 44.7], [0.03, 12.95, 43.38], [3.11, 0.35, 43.45], [1.54, 14.32, 42.2], [4.55, 14.24, 42.21], [6.07, 0.29, 41.03], [3.02, 13.01, 41.01], [1.49, 11.73, 39.83], [4.54, 11.73, 39.83], [6.07, 13.0, 38.63], [3.02, 0.28, 38.63], [1.49, 14.27, 37.43], [4.54, 14.27, 37.43], [6.07, 0.27, 36.24], [3.02, 13.0, 36.23], [1.49, 11.73, 35.04], [4.54, 11.73, 35.04], [6.07, 13.0, 33.84], [3.02, 0.28, 33.84], [1.49, 14.27, 32.64], [4.54, 14.27, 32.64], [6.07, 0.27, 31.44], [3.02, 13.0, 31.44], [1.49, 11.73, 30.24], [4.54, 11.73, 30.25], [6.08, 13.0, 29.04], [3.02, 0.24, 29.06], [1.52, 14.21, 27.85], [4.56, 14.33, 27.84], [0.1, 0.4, 26.71], [3.07, 12.88, 26.64], [1.61, 11.54, 25.53], [4.74, 11.83, 25.43], [3.82, 15.1, 25.23], [0.33, 5.02, 44.71], [1.67, 1.7, 44.69], [4.74, 1.38, 44.7], [0.03, 2.77, 43.38], [3.11, 5.44, 43.45], [1.54, 4.14, 42.2], [4.55, 4.06, 42.21], [6.07, 5.38, 41.03], [3.02, 2.83, 41.01], [1.49, 1.55, 39.83], [4.54, 1.55, 39.83], [6.07, 2.82, 38.63], [3.02, 5.37, 38.63], [1.49, 4.09, 37.43], [4.54, 4.09, 37.43], [6.07, 5.36, 36.24], [3.02, 2.82, 36.23], [1.49, 1.55, 35.04], [4.54, 1.55, 35.04], [6.07, 2.82, 33.84], [3.02, 5.37, 33.84], [1.49, 4.09, 32.64], [4.54, 4.09, 32.64], [6.07, 5.36, 31.44], [3.02, 2.82, 31.44], [1.49, 1.55, 30.24], [4.54, 1.55, 30.25], [-0.0, 2.82, 29.05], [3.04, 5.35, 29.07], [1.57, 4.03, 27.85], [4.63, 4.16, 27.89], [0.1, 5.47, 26.73], [3.19, 2.83, 26.63], [1.77, 1.33, 25.48], [4.87, 1.82, 25.46], [3.2, 5.06, 24.77], [0.33, 10.11, 44.71], [1.67, 6.79, 44.69], [4.74, 6.47, 44.7], [0.03, 7.86, 43.38], [3.11, 10.53, 43.45], [1.54, 9.23, 42.2], [4.55, 9.15, 42.21], [6.07, 10.47, 41.03], [3.02, 7.92, 41.01], [1.49, 6.64, 39.83], [4.54, 6.64, 39.83], [6.07, 7.91, 38.63], [3.02, 10.46, 38.63], [1.49, 9.18, 37.43], [4.54, 9.18, 37.43], [6.07, 10.45, 36.24], [3.02, 7.91, 36.23], [1.49, 6.64, 35.04], [4.54, 6.64, 35.04], [6.07, 7.91, 33.84], [3.02, 10.46, 33.84], [1.49, 9.18, 32.64], [4.54, 9.18, 32.64], [6.07, 10.45, 31.44], [3.02, 7.91, 31.44], [1.49, 6.64, 30.24], [4.54, 6.64, 30.25], [6.07, 7.88, 29.02], [3.01, 10.43, 29.07], [1.48, 9.17, 27.86], [4.54, 9.21, 27.86], [0.0, 10.53, 26.74], [3.03, 7.95, 26.6], [1.59, 6.59, 25.36], [4.66, 6.63, 25.54], [2.77, 9.79, 24.5]], "largest_force_eV_per_A": 0.075}, "notes_on_the_results": {"warnings": ["PtS's bare levels, and so the dipole, are those of its partly filled plane, and may be far from a real surface's. So may the line-up, where the crystals hardly bond.", "The joined cell has next to no gap in r²SCAN, so the offsets depend on how the states there are filled.", "The joined cell has rearranged, moving an atom of Pt in PtS by 1.3 Å, and another search could end elsewhere.", "Alone, the slab of PtS has rearranged, moving an atom of Pt by 1.4 Å. Its bare levels are that slab's, and the work is measured against it."]}, "run_times": ["structure search with the learned potential PET-MAD and D3 (180 atoms): 394 s on 16 vCPUs (AMD EPYC).", "r²SCAN+rVV10 potentials and edges of a bulk crystal in our DFT code, 2 runs (4 to 6 atoms): 5 to 8 s each on 16 vCPUs (AMD EPYC, Intel Xeon).", "HSE06 band edges of a bulk crystal in our DFT code, 2 runs (4 to 6 atoms): 8 to 10 s each on 16 vCPUs (AMD EPYC, Intel Xeon).", "r²SCAN+rVV10 relaxation of a slab in our DFT code, 3 runs (72 to 180 atoms): 90 to 1,887 s each on 16 vCPUs (AMD EPYC, Intel Xeon).", "r²SCAN+rVV10 single point of a slab in our DFT code, 3 runs (72 to 180 atoms): 58 to 337 s each on 16 vCPUs (Intel Xeon)."]}